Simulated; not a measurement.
{"reaction": "Al(CH3CH(CH3)O)(CH3)2 + HI → Al(CH3)2I + CH3CH(CH3)OH", "what": "Protolysis in the gas: the I of HI takes the place of CH3CH(CH3)O on Al, and that leaves with its H.", "abbreviations": {"CH3CH(CH3)O": "isopropoxide"}, "about": "One reaction of two uncharged molecules in the gas. The first is a precursor for atomic layer or chemical vapour deposition, a fragment of one or the product of its earlier exchanges, and the other a co-reactant, etchant, by-product or radical that it may meet. Such reactions run where doses overlap, and are only analogues of those on a surface. The reaction was listed by rule, so the same pair may react faster in another way, and its molecules may never have been made. Each is taken as a monomer, though some, such as BH3 and many of Al's, dimerise. Formulas show which atoms are joined, and no multiple bonds.", "method": {"program": "PySCF 2.15.1, in Gaussian basis sets with density fitting. Elements beyond Kr have scalar-relativistic core potentials, and lighter ones no relativity.", "search": "The learned potential OrbMol-v2 searched each molecule's shapes, conformers and spins. It sought the path from random guesses with the bonds half made, and by drawing the free molecules together, and followed each saddle down on both sides. Isomers of one complex are taken to interconvert freely.", "structures": "The lowest few forms of each molecule and the lowest path's saddles were relaxed in ωB97X-D3(BJ), in def2-TZVP with def2-SVP on C and H. So were that path's intermediates, and the reactants' complex and the deepest one where the potential binds them by over 34 kJ/mol, in one whole spin. That functional also gave the harmonic vibrations (by finite differences), the dipoles, the Mayer bond orders and the Hirshfeld charges, whose free atoms are spherical, spin-restricted Hartree–Fock ones.", "energies": "Single points on those structures in def2-TZVPD, with no counterpoise correction. ωB97M-V is the main method, and each molecule has the spin that is lowest in it. Open shells are unrestricted, and so is a singlet saddle, pair's complex or molecule with a partly filled d shell, where ωB97X-D3(BJ) finds that lower. Those states were tested for stability only in that functional, from which the others start. The d⁰ molecules of Cr, Ru and Os were tested too, unless a doubt says otherwise, but are taken as open shells only where all four functionals prefer that by 8 kJ/mol or more, since exact exchange favours it. Other singlet molecules are restricted and untested. r²SCAN has no exact exchange, and usually puts barriers too low. Spin–orbit coupling is left out, but for the levels of free O, OH and halogen atoms, which are from separate first-order PBE0 runs in our DFT code.", "CCSD(T)": "On restricted Hartree–Fock orbitals with a frozen core, in def2-TZVPP, plus MP2's change on going to def2-QZVPP. It isn't extrapolated to a complete basis. Transition metals' outer s and p shells, and the d shells of Ga to Br and In to I, are correlated in these valence bases with no counterpoise correction, which overbinds their saddles and complexes (by up to 26 kJ/mol, or 39%, in a few tests in MP2).", "thermal_terms": "Ideal gases at 1 bar, of rigid rotors with unscaled harmonic vibrations, each in one conformer. The entropy of modes under about 100 cm⁻¹ is damped by Grimme's formula. All the methods share these terms.", "rates": "Transition-state theory from the free reactants over each saddle, with Eckart's tunnelling. That is in series with their meeting, as hard spheres 5 Å across, and with the products' parting, by detailed balance with such a meeting (or for a single product, with its falling apart at kT/h). They're forward rates, in the limit of high pressure, with any complex in a steady state. An error of 10 kJ/mol changes one eightfold at 300 °C. The shared entropies' error can be tenfold too, and isn't in the spread."}, "known_errors": ["Against measurements on small molecules, ωB97M-V missed three of our five marks. Its reaction enthalpies are off by 7 kJ/mol on average (8%) in 27 cases with no transition metal, which passed, and by 20 (24%) in 14 with one, which missed. Its 16 rates of abstraction are off threefold on average, which passed. Its 12 other rates are off twentyfold, and their changes between like cases by 106%, which missed. The worst are its only two of transition metals: Ti(NMe2)4 with NH3 is ten million times too slow, for no known reason, and Fe(CO)4 with H2, which changes spin, 20,000 times too fast. Its 20 activation energies are off by 7 kJ/mol (42%), which missed. In that order CCSD(T), which lacks that Ti case, is off by 6%, 16%, elevenfold, eightfold and 21%. Four more cases have no calculated rate. Nearly all the rates are of silanes and germanes, and none is of Mo, W, Ru, Rh or Ir, nor of an exchange between centres, a silylation, an addition to an oxo or a transfer of O.", "In 47 random cases with a rate, most of them small, a separate search from other random starts gave one over ten times higher in 1 (2%), by 300,000 times, and over ten times lower in 2.", "DFT refines only the potential's lowest saddle for a stage, unless that fails. "], "molecules": {"Al(CH3CH(CH3)O)(CH3)2": {"spin": "singlet", "reacting_bonds": ["Al–O 1.70 Å, order 1.14"], "charges_e": ["Al +0.61"], "dipole_D": 0.99, "symmetry_number": 1}, "HI": {"spin": "singlet", "reacting_bonds": ["H–I 1.61 Å, order 0.99"], "dipole_D": 0.51, "symmetry_number": 1}, "Al(CH3)2I": {"spin": "singlet", "reacting_bonds": ["Al–I 2.47 Å, order 1.13"], "charges_e": ["Al +0.53"], "dipole_D": 2.25, "symmetry_number": 2}, "CH3CH(CH3)OH": {"spin": "singlet", "reacting_bonds": ["H–O 0.96 Å, order 0.98"], "dipole_D": 1.7, "symmetry_number": 1}}, "reaction_enthalpy_at_298_K_kJ_mol": {"ωB97M-V": -12.3, "PW6B95-D3(BJ)": -16.3, "PBE0-D3(BJ)": -23.1, "r²SCAN-D4": -13.5, "CCSD(T)": -14.2, "range": "10.8 kJ/mol, 68% of their mean size", "signs": "agree"}, "of_which_zero_point_kJ_mol": 13.3, "reaction_entropy_at_298_K_J_mol_K": 18.8, "ωB97M-V_reaction_free_energy_at_1_bar_kJ_mol": {"100 °C": -20.0, "200 °C": -22.8, "300 °C": -25.5, "400 °C": -28.3}, "paths": [{"whole_spin": "singlet", "tries": 80, "path": "The lowest found. A lower one may exist.", "stages": [{"no_barrier": "On the potential the free reactants can fall together into the products' complex with no barrier. ωB97X-D3(BJ) single points at 21 places on that approach, from +3 to -154 kJ/mol over those molecules in their lowest spins, show none over 4 kJ/mol, though one between two of them wouldn't show, and that functional and basis tend to bind more than ωB97M-V does."}], "lowest_complexes_found": [{"what": "the products' complex", "enthalpy_over_the_free_reactants_at_298_K_kJ_mol": {"ωB97M-V": -119.5, "PW6B95-D3(BJ)": -120.2, "PBE0-D3(BJ)": -126.7, "r²SCAN-D4": -119.0, "range": "7.7 kJ/mol, 6% of their mean size", "signs": "agree"}, "entropy_at_298_K_J_mol_K": -156.7, "parting": ["Al–O 1.95 Å, order 0.50", "H–I 3.66 Å, order 0.00"], "forming": ["Al–I 2.54 Å, order 0.95", "H–O 0.97 Å, order 0.92"], "charge_on_the_first_reactants_atoms_e": 0.07}]}], "rates": {"no_saddle": "The methods enter only by the reaction's free energy, so their agreement says nothing of the rate's error.", "°C": [100, 200, 300, 400], "log10_rate_constant_cm3_per_molecule_and_s": {"hard spheres": [-9.5, -9.5, -9.5, -9.4]}, "ωB97M-V_log10_chance_per_collision": [0.0, 0.0, 0.0, 0.0], "ωB97M-V_limited_at_300_°C_by": "the reactants' meeting, so this is only a ceiling, and the need to line up can make the real rate far lower"}, "run_times": ["search over shapes, conformers and spins, with the learned potential OrbMol-v2, 4 runs (2 to 20 atoms): 7 to 70 s each on 4 vCPUs (AMD EPYC, Intel Xeon).", "ωB97X-D3(BJ) relaxations and vibrations, and single points in four functionals, in PySCF (20 atoms): 726 s on 8 vCPUs (AMD EPYC).", "ωB97X-D3(BJ) relaxations and vibrations, and single points in four functionals, in PySCF, 3 runs (2 to 12 atoms): 11 to 277 s each on 4 vCPUs (AMD EPYC).", "search for a reaction's path, with the learned potential OrbMol-v2 (22 atoms): 720 s on 16 vCPUs (AMD EPYC).", "ωB97X-D3(BJ) single points along a path, in PySCF (22 atoms): 300 s on 8 vCPUs (AMD EPYC).", "ωB97X-D3(BJ) relaxation of a complex, its vibrations, and single points in four functionals, in PySCF (22 atoms): 1,377 s on 8 vCPUs (Intel Xeon).", "CCSD(T) in a triple-zeta basis, and MP2 in that and a quadruple-zeta one, in PySCF (20 atoms): 2,099 s on 16 vCPUs (Intel Xeon).", "CCSD(T) in a triple-zeta basis, and MP2 in that and a quadruple-zeta one, in PySCF (2 atoms): 5 s on 4 vCPUs (AMD EPYC).", "CCSD(T) in a triple-zeta basis, and MP2 in that and a quadruple-zeta one, in PySCF, 2 runs (10 to 12 atoms): 253 to 258 s each on 8 vCPUs (AMD EPYC, Intel Xeon)."]}